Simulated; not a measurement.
{"series": "Selective deposition: each precursor on a layer of HCOOH [formic acid] on bare TiN(100)", "what_changes": "the precursor", "about": "These values are gathered from the members' own records, and the series may have further members that aren't given here. A pair of members is compared in the methods that have both. The methods disagree on it if two put it in opposite orders, each by more than any stated margin, and it's otherwise too close to tell if one is within that margin. Signs are counted likewise. A percentage is null where the mean size is within the margin. Agreement between methods doesn't show that they're right.", "quantities": [{"quantity": "the whole precursor's adsorption energy on the full layer, in eV", "methods_and_checks": ["Plane-wave PAW DFT on slabs in the DFT code. Learned potentials proposed the structures, r²SCAN+rVV10 converged them, and any other method is a single point on those. Energies have no zero-point terms. Each member has the fastest of its searched reactions, by transition-state theory at 250 °C and 10 Pa, so the sort can change along the series. A product can fall back until its by-product leaves, or until a further step uses it up, which is assumed to take a second. An H atom that splits off an arriving molecule on a metal is assumed not to return. The layer is one packing in a small periodic cell, on an ideal slab, and a missing molecule repeats in every cell. A real layer has a range of gaps, and boundaries and dirt, and can spread aside to make room. A co-reactant can also change it, as by hydrolysing a silane's remaining ligands. So these numbers don't say whether a real film grows. No barrier in a layer has been checked against a measurement. Forty cases on layers were searched again, from another seed and with twice the effort. In r²SCAN+rVV10, 76 bound states moved by 0.06 eV on average (5% of the binding), and three were lower by 0.2 to 0.9 eV. 126 reactions' tops moved by 0.15 eV (13% of their mean distance from the gas's level): 12 were lower by 0.2 to 1.3 eV, and 14 higher by 0.2 to 1.0. So the fastest rate at 250 °C moved over a hundredfold on 17 of 75 faces. Both searches share their potentials and their rules for sites, and can miss the same path. These are calculated steps on ideal slabs, and no forecast of whether or where a film grows, even where the methods agree. A rule that we built on such steps called 22 of 50 published cases of selective deposition rightly (44%), where always saying “no selectivity” gets 25."], "members": [{"member": "Mo(CO)₆ [hexacarbonylmolybdenum]", "r²SCAN+rVV10": -0.36, "rev-vdW-DF2": -0.24, "optB88-vdW": -0.42}, {"member": "MoCl₅ [molybdenum pentachloride]", "note": "It's held by a transfer of charge, with no bond, and so this depends on its coverage.", "r²SCAN+rVV10": -1.57, "rev-vdW-DF2": -1.12, "optB88-vdW": -1.35}, {"member": "MoO₂Cl₂ [dichlorodioxomolybdenum]", "r²SCAN+rVV10": -0.6, "rev-vdW-DF2": -0.46, "optB88-vdW": -0.62}, {"member": "Ru(EtCp)₂ [bis(ethylcyclopentadienyl)ruthenium]", "r²SCAN+rVV10": -0.85, "rev-vdW-DF2": -0.71, "optB88-vdW": -1.01}, {"member": "RuO₄ [ruthenium tetroxide]", "note": "It's held by a transfer of charge, with no bond, and so this depends on its coverage.", "r²SCAN+rVV10": -0.96, "rev-vdW-DF2": -0.74, "optB88-vdW": -0.89}]}, {"quantity": "the energy of the fastest reaction's top on the full layer, from the reactants, in eV"}, {"quantity": "the whole precursor's adsorption energy on the layer with one molecule missing, in eV", "methods_and_checks": ["Plane-wave PAW DFT on slabs in the DFT code. Learned potentials proposed the structures, r²SCAN+rVV10 converged them, and any other method is a single point on those. Energies have no zero-point terms. Each member has the fastest of its searched reactions, by transition-state theory at 250 °C and 10 Pa, so the sort can change along the series. A product can fall back until its by-product leaves, or until a further step uses it up, which is assumed to take a second. An H atom that splits off an arriving molecule on a metal is assumed not to return. The layer is one packing in a small periodic cell, on an ideal slab, and a missing molecule repeats in every cell. A real layer has a range of gaps, and boundaries and dirt, and can spread aside to make room. A co-reactant can also change it, as by hydrolysing a silane's remaining ligands. So these numbers don't say whether a real film grows. No barrier in a layer has been checked against a measurement. Forty cases on layers were searched again, from another seed and with twice the effort. In r²SCAN+rVV10, 76 bound states moved by 0.06 eV on average (5% of the binding), and three were lower by 0.2 to 0.9 eV. 126 reactions' tops moved by 0.15 eV (13% of their mean distance from the gas's level): 12 were lower by 0.2 to 1.3 eV, and 14 higher by 0.2 to 1.0. So the fastest rate at 250 °C moved over a hundredfold on 17 of 75 faces. Both searches share their potentials and their rules for sites, and can miss the same path. These are calculated steps on ideal slabs, and no forecast of whether or where a film grows, even where the methods agree. A rule that we built on such steps called 22 of 50 published cases of selective deposition rightly (44%), where always saying “no selectivity” gets 25."], "members": [{"member": "Mo(CO)₆ [hexacarbonylmolybdenum]", "rev-vdW-DF2": -0.71, "optB88-vdW": -0.98}, {"member": "MoCl₅ [molybdenum pentachloride]", "r²SCAN+rVV10": -2.97, "rev-vdW-DF2": -2.09, "optB88-vdW": -2.43}, {"member": "MoO₂Cl₂ [dichlorodioxomolybdenum]", "r²SCAN+rVV10": -2.42, "rev-vdW-DF2": -1.59, "optB88-vdW": -1.92}, {"member": "Ru(EtCp)₂ [bis(ethylcyclopentadienyl)ruthenium]", "r²SCAN+rVV10": -0.97, "rev-vdW-DF2": -0.77, "optB88-vdW": -1.09}, {"member": "RuO₄ [ruthenium tetroxide]", "r²SCAN+rVV10": -4.77, "rev-vdW-DF2": -3.78, "optB88-vdW": -4.17}]}, {"quantity": "the energy of the fastest reaction's top on the layer with one molecule missing, from the reactants, in eV"}]}